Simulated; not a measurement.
{"formula": "La2MnGe3", "space_group": "Pmm2", "property": "orbital make-up of the electronic states", "method": {"name": "r²SCAN, with Löwdin's projections of the states", "program": "our DFT code", "known_error": "In our tests on 61 crystals, our DFT code and VASP agreed within 0.05 eV on a centre and 1 point on a share nine times in ten, but another choice of orbitals often changes a share by 10 to 60% of itself, and typically moves a centre by 0.1 eV, or by 0.3 for an early metal's d and 0.7 for a metal's p."}, "notes": ["Our DFT code projects the states on free atoms' orbitals, made orthogonal by Löwdin's method, and our own script averages over energy, so counts and shares are approximate.", "A shell's centre is the mean energy of the middle 80% of its filled states, over all its element's atoms, and its marks are the means around their 10% and 90% points. Its count includes its share of the bonds, so a formally empty shell has one too.", "Energies are from the Fermi level, and states are counted down to −12 eV, or −17 for La 5d, Ge 4s and Ge 4p. A shell may have gaps between its marks, so its centre is a mean and needn't be a level. Weight in a distant band can pull a mark far out, and the centre too.", "Densities of states are of both spins, and are converged to about 5%, except beside narrow peaks and in dips. Those at the Fermi level are averaged over about 0.1 eV, so beside a steep edge they take in its tail.", "The rest of the states lies in shells that aren't named, such as most elements' outer s, or in no orbital, as between the atoms. Most metals' empty p shells aren't projected on, so their neighbours' counts and shares take in part of that weight.", "The d shell of La is wide enough to take in part of the neighbours' states, so its weight in the filled states and at the Fermi level can be too high.", "The f shell of La is empty in the free atom, so its count is mixed in from other states, and its weight in the filled states and at the Fermi level depends much on the projection.", "The remaining notes are on the crystal's structure and ground state.", "r²SCAN can give a metal moments that are too large, or that the real one lacks, and can choose the wrong order."], "structure": {"cell": {"a": 4.38, "b": 4.387, "c": 7.408}, "sites": [["La", "1a", 0, 0, 0], ["La", "1b", 0, 0.5, 0.5151], ["Mn", "1c", 0.5, 0, 0.3362], ["Ge", "1c", 0.5, 0, 0.6694], ["Ge", "1d", 0.5, 0.5, 0.1826], ["Ge", "1d", 0.5, 0.5, 0.8435]], "relaxed_in": "r²SCAN", "starting_structure": "a guess, made by putting other elements into a known structure and scaling its cell"}, "values": {"filled_shells": {"La 5d": {"electrons_per_atom": 2.2, "centre_eV": -2.29, "lower_mark_eV": -7.4, "upper_mark_eV": -0.5}, "La 4f": {"electrons_per_atom": 0.2, "centre_eV": -1.63, "lower_mark_eV": -5.1, "upper_mark_eV": -0.2}, "Mn 3d": {"electrons_per_atom": 5.5, "centre_eV": -3.27, "lower_mark_eV": -4.2, "upper_mark_eV": -1.3}, "Ge 4s": {"electrons_per_atom": 1.4, "centre_eV": -8.89, "lower_mark_eV": -10.9, "upper_mark_eV": -4.5}, "Ge 4p": {"electrons_per_atom": 2.9, "centre_eV": -2.92, "lower_mark_eV": -6.5, "upper_mark_eV": -1.1}}, "states_at_the_fermi_level_per_eV_per_atom": 0.48, "mean_states_per_eV_per_atom_in_ranges_from_the_fermi_level": {"−1.5 to 0 eV": 0.49, "−0.3 to 0 eV": 0.38, "0 to 0.3 eV": 0.56, "0 to 1.5 eV": 0.81}, "shares_at_the_fermi_level_percent": {"La 5d": 45, "Ge 4p": 21, "Mn 3d": 15, "La 4f": 6, "Ge 4s": 4, "the rest": 9}, "states_at_the_fermi_level_per_eV_per_atom_of_its_element": {"La 5d": 0.64, "La 4f": 0.089, "Mn 3d": 0.44, "Ge 4s": 0.042, "Ge 4p": 0.2}}, "ground_state": {"method": "r²SCAN", "program": "our DFT code", "energy_above_hull_meV_per_atom": 68, "magnetic_order": "ferromagnetic"}, "notes_on_the_results": {"notes": ["Within 1.5 eV of the Fermi level the density of states, per eV and atom and averaged over about 0.1 eV, is highest (1.14) at +1.30 eV. Within 1.5 eV of the Fermi level it is lowest (0.35) at −0.45 eV."]}, "run_times": {"this_property": ["Our DFT code, r²SCAN single point with density of states (6 atoms, 320 k-points, 2,025-point k-mesh for the density of states, spin-polarised): 1.7 min on 16 vCPUs (Intel Xeon)."]}}